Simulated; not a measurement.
{"formula": "LaMnGa4", "space_group": "Cmcm", "property": "Bader charges", "method": {"name": "r²SCAN, with Bader's analysis of the density", "program": "our DFT code", "known_error": "In our tests on over 100 crystals, our DFT code's and VASP's mean charges of an element differed by 0.01 e in the median, and by about 0.3 e at most, in perchlorates, where our DFT code's match a calculation with all the electrons."}, "notes": ["Sites are numbered by element in the order of the structure's list, and are given only where an element's atoms differ by 0.05 e or more.", "A Bader charge is not an oxidation state: in a salt it's usually smaller, and in an alloy it also counts how the atoms share the space.", "Our own script averages the atoms' charges, and gives any maximum of the density on a bond between two like atoms of a non-metal or metalloid to those atoms.", "Electrons between the atoms, as in an electride, count as an atom's unless the density has a maximum there.", "The remaining notes are on the crystal's structure and ground state.", "r²SCAN can give a metal moments that are too large, or that the real one lacks, and can choose the wrong order."], "values": {"mean_charges_e": {"La": 1.38, "Mn": 0.21, "Ga": -0.4}, "charges_of_unlike_sites_e": {"Ga1": -0.34, "Ga2": -0.34, "Ga3": -0.46}, "mean_basin_volumes_Å3": {"La": 22.0, "Mn": 14.6, "Ga": 19.9}}, "structure": {"cell": {"a": 4.314, "b": 16.41, "c": 6.575}, "sites": [["La", "4c", 0, 0.3887, 0.25], ["Mn", "4c", 0, 0.7274, 0.25], ["Ga", "4a", 0, 0, 0], ["Ga", "4c", 0, 0.576, 0.25], ["Ga", "8f", 0, 0.1783, 0.0556]], "relaxed_in": "r²SCAN", "starting_structure": "a guess, made by putting other elements into a known structure and scaling its cell"}, "ground_state": {"method": "r²SCAN", "program": "our DFT code", "energy_above_hull_meV_per_atom": 97, "magnetic_order": "antiferromagnetic"}, "run_times": {"this_property": ["Our DFT code, r²SCAN single point with Bader charges (24 atoms, 192 k-points, spin-polarised): 74 s on 16 vCPUs (AMD EPYC)."]}}